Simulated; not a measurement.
{"property": "how strain changes a point defect's energies", "host": "zinc-blende InP", "formula": "InP", "defect": "Ag on a site of In", "symbol": "Ag_In", "method": "Plane-wave PAW DFT, in a supercell of 256 sites with one k-point away from Γ, Gaussian smearing of 0.01 eV and no symmetry, at 0 K and without vibrations, dispersion or spin–orbit coupling. Each charge starts from its own lowest site, structure and spin, which a search of many sites, rebonded shapes and random moves had found in r²SCAN and HSE06, without strain. HSE06 relaxed the atoms to 0.005 eV/Å without strain, and to 0.01 at each strain of the series. DD-r²SCAN and r²SCAN each moved the atoms again, without strain. Each method has its own lattice and elastic constants, and its cutoff's middle is 390 eV in HSE06, 450 eV in DD-r²SCAN and 450 eV in r²SCAN. DD-r²SCAN is a dielectric-dependent global hybrid on r²SCAN, whose 10.3% of exact exchange is the inverse of r²SCAN's optical permittivity. Each relaxed cell was searched for lower electronic states, with an open shell's net spin held. A strained one starts from the unstrained structure and magnetic order, so another form may come lower under strain. Dipoles come from the stress less the perfect supercell's, averaged over the defect's own symmetry. Charged formation energies have Kumagai and Oba's correction, with r²SCAN's static permittivity and its slope in the strain. Their dipoles take the band edge's own slope, in place of the program's estimated offset.", "known_error": "Against measurements, and as a share of their mean size, HSE06 missed the volumes of 12 dopants in Si, Ge, GaAs and diamond by 20% on average, the pressure shifts of 16 levels in Si, Ge, GaAs and InP by 19%, and the traceless dipoles of 6 defects in Si and diamond by 26%, with every clear sign right. Most of those levels' shifts are largely the band's own. No other host was checked, and so no oxide or nitride.", "definitions": "Strain and stress are positive in tension. The conventional cell's a lies along x and its b in the plane of x and y, and tensors are listed as xx, yy, zz, yz, xz and xy. The elastic dipole is minus the formation energy's slope in the strain, with the atoms' chemical potentials fixed. The relaxation volume is that energy's slope in the pressure, where 1 Å³ is 6.24 meV/GPa. It's the crystal's change of volume at a fixed number of sites. An atom's listed neighbours are only its nearest, and may leave out bonds that are over about a tenth longer. A charged defect's values depend on where its electrons go, and have the Fermi level tied to the valence band's top unless they name the conduction band. Where a strain splits either edge, dipoles and slopes take its mean, while the series takes the highest valence state and the lowest conduction one. Under biaxial strain the crystal is a film on the named plane with a free face, and under uniaxial stress a bar along the named direction with free sides, both by linear elasticity. Planes or directions that are alike in HSE06 are listed apart where another method tells them apart. They may be alike only by chance. Otherwise that method's state has less symmetry, or a slight distortion was averaged away in HSE06, and then which of them is singled out is arbitrary. Slopes are for the printed orientation under each equivalent plane or direction. The series takes at each sign the one that lowers the energy most, as if the defect could turn. Each charge is oriented and turned by itself, so the difference of two charges' printed slopes needn't be a level's.", "notes": ["By the search it can also take the charge +1, at which it wasn't strained.", "In DD-r²SCAN and r²SCAN the dipole of the charge 0 has other axes than in HSE06, so that state has turned or taken another distortion.", "At a biaxial strain of -1% in HSE06, the charge 0 may have changed its form, as its energy is 23 meV lower than the stresses account for.", "At a biaxial strain of +1% in HSE06, the charge 0 may have changed its form, as its energy is 16 meV lower than the stresses account for.", "In r²SCAN the dipole of the charge -1 has other axes than in HSE06, so that state has turned or taken another distortion.", "At a biaxial strain of +1% in HSE06, the charge -1 may have changed its form, as its energy is 20 meV lower than the stresses account for."], "host_crystal": {"space_group": "F-43m", "a_b_c_Å": {"DD-r²SCAN": [5.892, 5.892, 5.892], "r²SCAN": [5.907, 5.907, 5.907]}, "volume_per_atom_Å3": {"DD-r²SCAN": 25.57, "r²SCAN": 25.76}, "bulk_modulus_GPa": {"DD-r²SCAN": 71, "r²SCAN": 68}, "band_gap_eV": {"DD-r²SCAN": 1.53, "r²SCAN": 1.03}, "gap_under_pressure_meV_per_GPa": {"DD-r²SCAN": 87.7, "r²SCAN": 85.5}}, "states": [{"charge": 0, "net_spin_μB": 2, "elastic_dipole_eV": {"DD-r²SCAN": [-1.6, -1.6, -3.9, 0.0, 0.0, 3.1], "r²SCAN": [0.1, -4.0, -4.0, 0.0, 0.0, 0.0]}, "relaxation_volume_Å3": {"DD-r²SCAN": -5.3, "r²SCAN": -6.2}}, {"charge": -1, "net_spin_μB": 1, "elastic_dipole_eV": {"DD-r²SCAN": [-2.3, -2.3, -2.3], "r²SCAN": [-5.4, -1.2, -1.2, 0.0, 0.0, 0.0]}, "relaxation_volume_Å3": {"DD-r²SCAN": -5.3, "r²SCAN": -6.1}, "relaxation_volume_with_the_Fermi_level_at_the_conduction_band_Å3": {"DD-r²SCAN": -19.3, "r²SCAN": -19.8}}, {"charge": -2, "net_spin_μB": 0, "elastic_dipole_eV": {"DD-r²SCAN": [-1.7, -1.7, -1.7, 0.0, 0.0, 0.0], "r²SCAN": [-1.9, -1.9, -1.9, 0.0, 0.0, 0.0]}, "relaxation_volume_Å3": {"DD-r²SCAN": -3.9, "r²SCAN": -4.5}, "relaxation_volume_with_the_Fermi_level_at_the_conduction_band_Å3": {"DD-r²SCAN": -31.9, "r²SCAN": -31.9}}], "levels": [{"transition": "(0/-1)", "above_the_valence_band_eV": {"DD-r²SCAN": 0.38, "r²SCAN": 0.22}, "growth_of_its_distance_from_the_valence_band_meV_per_GPa": {"DD-r²SCAN": 0, "r²SCAN": 0}, "growth_of_its_distance_from_the_conduction_band_meV_per_GPa": {"DD-r²SCAN": 88, "r²SCAN": 85}}, {"transition": "(-1/-2)", "above_the_valence_band_eV": {"DD-r²SCAN": 0.7, "r²SCAN": 0.52}, "growth_of_its_distance_from_the_valence_band_meV_per_GPa": {"DD-r²SCAN": 9, "r²SCAN": 10}, "growth_of_its_distance_from_the_conduction_band_meV_per_GPa": {"DD-r²SCAN": 79, "r²SCAN": 75}}], "agreement_of_the_methods": "Each of the defect's volumes and slopes has 3 methods. Of the 25 that aren't close to zero, they differ on the sign of 9 (the biaxial slope for the charge 0 on (0 0 1), the biaxial slope for the charge 0 on (0 1 0), the uniaxial slope for the charge 0 on [1 -1 0] and the uniaxial slope for the charge 0 on [1 0 -1], among others), and their range is a median 53% of the largest size. They agree on the order of the charges' volumes.", "run_times": ["HSE06 relaxation and search for lower states of the perfect supercell, in the DFT code (256 atoms): 72 s on one H200.", "HSE06 relaxation and search for lower states, in the DFT code, 5 runs (256 atoms): 89 to 240 s each on one H100.", "HSE06 relaxations and searches for lower states under strain of the perfect supercell, in the DFT code, 4 runs (256 atoms): 112 to 225 s each on one H200.", "HSE06 relaxations and searches for lower states under strain, in the DFT code, 3 runs (256 atoms): 553 to 787 s each on one H100.", "DD-r²SCAN relaxation and search for lower states of the perfect supercell, in the DFT code (256 atoms): 83 s on one H200.", "DD-r²SCAN relaxation and search for lower states, in the DFT code, 3 runs (256 atoms): 100 to 300 s each on one H100.", "r²SCAN relaxation and search for lower states of the perfect supercell, in the DFT code (256 atoms): 167 s on 32 vCPUs (AMD EPYC).", "r²SCAN relaxation and search for lower states, in the DFT code, 3 runs (256 atoms): 434 to 1,887 s each on 32 vCPUs (AMD EPYC 9755)."]}